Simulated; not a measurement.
{"property": "segregation of a dopant, solute or vacancy to a planar fault", "host": "WSi2", "host_structure": "C11b", "fault": "stacking fault on (1 1 0), with a shift of 1/4[1 -1 1]", "guest": "Sn on a site of Si", "series": ["Guests on sites of Si at the stacking fault on (1 1 0), with a shift of 1/4[1 -1 1] in C11b WSi2"], "definition": "A segregation energy is that of the cell with the guest at a site, less that with it at the reference, 12.5 Å from the fault's middle. A negative one means that the fault binds the guest.", "method": "r²SCAN, with plane waves and PAW, in a fixed periodic cell of 132 sites, in which the faults lie 25 Å apart and the guest 9.0 Å from its images. The learned potential PET-MAD, which knows no charge, relaxed 15 starts, with the guest or its neighbours pushed off each site. r²SCAN relaxed every atom, from each ideal site, keeping each start's symmetry. The plane waves faded out smoothly about a cutoff of 330 eV, with Gaussian smearing of 0.2 eV, and energies are taken to zero width. It was relaxed on 3×3×1 k-points, and its energy is on 8×8×2. The DFT code's search for lower electronic states ran on each final structure, on the coarser mesh, and included magnetic ones. PBEsol and RPBE repeated the main sites as single points on r²SCAN's structures, at 330 and 330 eV. The structures were scaled by 0.999 for PBEsol and 1.011 for RPBE, which brings the pure host to that functional's own volume. There is no spin–orbit coupling, and no vibration or temperature. Neighbours are listed out to 3.15 Å, or to 1.22 times the nearest one's distance if that is more.", "known_errors": "These segregation energies haven't been checked against measurements. Wider or longer cells, or denser k-meshes, moved the energies of ten substitutional solutes in nonmagnetic elemental metals by 0.005 eV (5%) on average, and at most by 0.02. Larger cells weren't tried in compounds. A search with three times the starts and no symmetry changed one of 13 cases drawn at random, none of them an interstitial, by over 0.01 eV. That was Ni in TiN, by 0.06, which can leave its site in several directions. A metal's expansion is an estimate, corrected by the finer mesh's stress and a guessed stiffness, and can differ by 0.05 Å from its relaxed structure's.", "segregation_energy_on_the_site_nearest_the_fault's_middle_eV": {"r2SCAN": 0.116, "PBEsol": 0.1, "RPBE": 0.102}, "agreement": "The methods agree on the sign. They span 0.016, or 15% of their mean size.", "lowest_site_near_the_fault": {"height_ang": -5.65, "segregation_energy_eV": {"r2SCAN": -0.012, "PBEsol": -0.01, "RPBE": -0.01}}, "sites": [{"height_ang": 1.11, "segregation_energy_eV": {"r2SCAN": 0.116, "PBEsol": 0.1, "RPBE": 0.102}, "r2SCAN": {"without_the_guest": {"neighbours_ang": "2 Si at 2.577, 2 W at 2.591, 2 W at 2.609, 1 Si at 2.612, 1 Si at 2.622, 1 Si at 2.634, 1 W at 2.636", "bader_charge_e": -0.04}, "neighbours_ang": "1 Si at 2.660, 1 W at 2.661, 1 W at 2.673, 1 W at 2.682, 1 Si at 2.683, 2 Si at 2.689, 1 W at 2.690, 1 Si at 2.708, 1 W at 2.720, 1 Si at 3.180, 2 Si at 3.192, 1 Si at 3.232", "move_off_the_site_ang": 0.02, "bader_charge_e": 0.25, "segregation_on_the_coarser_mesh_eV": 0.104}}, {"height_ang": -3.38, "segregation_energy_eV": {"r2SCAN": 0.051, "PBEsol": 0.046, "RPBE": 0.046}, "r2SCAN": {"without_the_guest": {"neighbours_ang": "1 Si at 2.577, 2 W at 2.603, 3 W at 2.612, 1 Si at 2.612, 1 Si at 2.625, 2 Si at 2.632", "bader_charge_e": -0.04}, "neighbours_ang": "1 W at 2.646, 1 Si at 2.661, 1 Si at 2.683, 1 Si at 2.688, 2 Si at 2.698, 2 W at 2.699, 2 W at 2.706, 1 Si at 3.209, 2 Si at 3.218, 1 Si at 3.226", "move_off_the_site_ang": 0.05, "bader_charge_e": 0.24, "segregation_on_the_coarser_mesh_eV": 0.047}}, {"height_ang": -5.65, "segregation_energy_eV": {"r2SCAN": -0.012, "PBEsol": -0.01, "RPBE": -0.01}, "r2SCAN": {"without_the_guest": {"neighbours_ang": "1 Si at 2.570, 3 W at 2.608, 2 W at 2.617, 4 Si at 2.631", "bader_charge_e": -0.03}, "neighbours_ang": "1 W at 2.649, 1 Si at 2.655, 2 Si at 2.689, 2 W at 2.696, 2 Si at 2.698, 1 W at 2.708, 1 W at 2.720, 4 Si at 3.220", "move_off_the_site_ang": 0.04, "bader_charge_e": 0.26, "segregation_on_the_coarser_mesh_eV": -0.016}}, {"height_ang": -10.19, "segregation_energy_eV": {"r2SCAN": -0.001}, "r2SCAN": {"without_the_guest": {"neighbours_ang": "1 Si at 2.577, 5 W at 2.612, 4 Si at 2.629", "bader_charge_e": -0.04}, "neighbours_ang": "1 W at 2.646, 1 Si at 2.660, 2 Si at 2.687, 2 W at 2.697, 2 Si at 2.698, 2 W at 2.711, 4 Si at 3.219", "move_off_the_site_ang": 0.04, "bader_charge_e": 0.25, "segregation_on_the_coarser_mesh_eV": -0.003}}, {"height_ang": 12.46, "role": "the reference", "stands_at_eV": 0.0, "r2SCAN": {"without_the_guest": {"neighbours_ang": "1 Si at 2.577, 5 W at 2.612, 4 Si at 2.628", "bader_charge_e": -0.04}, "neighbours_ang": "1 W at 2.646, 1 Si at 2.660, 2 Si at 2.687, 2 W at 2.697, 2 Si at 2.698, 2 W at 2.711, 4 Si at 3.219", "move_off_the_site_ang": 0.04, "bader_charge_e": 0.25}}], "relaxation_volume_at_the_reference_from_the_cell's_pressure_r2SCAN_ang3": 9.3, "clean_fault_r2SCAN": {"energy_mJ_per_m2": 518, "expansion_along_the_normal_ang": -0.06, "volume_for_each_site_ang3": 13.38}, "perfect_crystal_r2SCAN": {"space_group": "I4/mmm (139)", "unstrained_cell_to_which_the_indices_refer": {"a_ang": 3.211, "b_ang": 3.211, "c_ang": 7.804, "alpha": 90.0, "beta": 90.0, "gamma": 90.0}, "bulk_modulus_at_fixed_shape_and_sites_GPa": 237}, "structures_r2SCAN": {"about": "The atoms are those nearest the guest, in Å from it, with z along the fault's normal.", "cell_ang": [[9.029, 0.0, 0.0], [4.46, 7.85, 0.0], [-2.257, 0.0, 24.918]], "at_a_height_of_1.11_ang": ["Sn 0.000 0.000 0.000", "Si 2.302 -1.333 -0.006", "W 2.290 1.356 -0.003", "W 0.002 -2.673 -0.010", "W -0.038 1.371 -2.305", "Si -0.031 -1.329 -2.330", "Si -2.350 -1.306 0.008", "Si 1.139 0.689 2.337", "W -1.187 -0.659 2.323", "Si -0.074 2.707 -0.025", "W -2.354 1.362 -0.002", "Si 2.253 0.017 -2.244", "Si 1.100 -1.959 2.267", "Si -2.269 0.020 -2.246", "Si -1.188 1.974 2.267", "W 3.362 -0.643 2.274", "W -2.267 -2.590 -2.247", "Si 2.201 2.651 -2.255", "W 2.259 -2.596 -2.266", "W 1.074 3.285 2.254", "Si -1.124 -3.260 2.268", "Si -3.416 0.674 2.274", "Si -2.317 2.652 -2.259", "Si 4.495 0.030 -0.009", "Si 3.344 1.979 2.270", "Si -2.226 -3.925 -0.010", "Si 2.253 -3.918 -0.010", "Si -3.419 -1.957 2.285", "Si -0.044 0.006 4.558", "W 1.107 -0.631 -4.517"], "at_the_reference": ["Sn 0.000 0.000 0.000", "W 2.287 1.331 0.000", "Si -2.299 -1.338 0.000", "Si -0.037 2.686 0.000", "Si 2.318 -1.359 0.000", "W -0.008 -2.697 0.000", "W -2.349 1.325 0.000", "Si 1.139 0.663 2.354", "Si 1.140 0.663 -2.354", "W -1.182 -0.688 2.341", "W -1.181 -0.688 -2.341", "Si -1.184 1.938 -2.280", "Si -1.184 1.939 2.280", "Si 1.101 -1.987 2.280", "Si 1.101 -1.988 -2.280", "W 1.078 3.256 2.283", "W 1.078 3.256 -2.283", "W 3.364 -0.671 2.283", "W 3.364 -0.672 -2.283", "Si -3.412 0.644 -2.284", "Si -1.125 -3.286 2.284", "Si -1.125 -3.286 -2.284", "Si -3.413 0.644 2.284", "Si 2.208 3.897 0.000", "Si 4.480 -0.005 0.000", "Si 3.347 1.948 2.278", "Si 3.348 1.948 -2.278", "Si -3.411 -1.986 -2.290", "Si -3.412 -1.986 2.290", "Si -0.041 -0.024 -4.569"]}, "run_times": ["r²SCAN relaxation of the perfect crystal, in the DFT code (3 atoms): 45 s on 8 vCPUs (AMD EPYC).", "a search of a boundary's structures on the learned potential PET-MAD (33 atoms): 40 s on 16 vCPUs (Intel Xeon).", "r²SCAN relaxation of a fault, with single points of it and of the perfect crystal, in the DFT code (33 atoms): 418 s on 16 vCPUs (AMD EPYC).", "a search of a guest's sites and forms on the learned potential PET-MAD (132 atoms): 32 s on 16 vCPUs (AMD EPYC).", "r²SCAN runs of the wide cell without a guest, in the DFT code, 2 runs (132 atoms): 94 to 252 s each on 16 vCPUs (AMD EPYC).", "r²SCAN relaxation and single point of a guest at one site, in the DFT code, 5 runs (132 atoms): 584 to 1,638 s each on 16 vCPUs (AMD EPYC, Intel Xeon).", "PBEsol search for the perfect crystal's volume, in the DFT code (3 atoms): 11 s on 8 vCPUs (AMD EPYC).", "PBEsol single points on r²SCAN's structures, in the DFT code, 4 runs (132 atoms): 270 to 379 s each on 16 vCPUs (AMD EPYC, Intel Xeon, Intel Xeon 6975P-C).", "RPBE search for the perfect crystal's volume, in the DFT code (3 atoms): 21 s on 8 vCPUs (AMD EPYC).", "RPBE single points on r²SCAN's structures, in the DFT code, 4 runs (132 atoms): 273 to 1,044 s each on 16 vCPUs (AMD EPYC, Intel Xeon, Intel Xeon 6975P-C)."]}